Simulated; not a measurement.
{"formula": "Ni9Ga2S2", "space_group": "I-4m2", "property": "plasma frequency and Fermi velocity", "method": {"name": "r²SCAN", "program": "The DFT code and BoltzTraP2 26.3.1", "known_error": "In our tests on 28 metals, its plasma frequencies missed the measured ones by 13% in the median and were mostly too high, most of all in the magnets Fe and FeSn, at 1.7 and 2.6 times the measured."}, "notes": ["BoltzTraP2 interpolated the bands from 335 irreducible k-points. The sums over the Fermi surface are at 300 K, without spin–orbit coupling. The plasma frequency is Drude's, unscreened. All electrons are taken to have one mean free path λ, which isn't calculated. Correlations that make electrons heavier are left out.", "These are the figures of the magnetic order that is given, and can change much with that order."], "caution": "The crystal's structure or ground state is in some doubt; see the notes after the results.", "structure": {"cell": {"a": 3.573, "c": 24.391}, "sites": [["Ni", "2a", 0, 0, 0], ["Ni", "4e", 0, 0, 0.106], ["Ni", "4e", 0, 0, 0.2499], ["Ni", "4e", 0, 0, 0.3943], ["Ni", "4f", 0, 0.5, 0.1793], ["Ga", "4f", 0, 0.5, 0.6783], ["S", "4f", 0, 0.5, 0.0532]], "relaxed_in": "r²SCAN", "starting_structure": "a guess, made by putting other elements into another crystal's structure, and relaxing or resizing it with learned potentials"}, "values": {"plasma_frequency_eV": 2.64, "rms_fermi_velocity_1e5_m_per_s": 2.32, "resistivity_times_mean_free_path_1e-16_ohm_m2": 18.5, "lowest_plasma_frequency_eV": 2.02, "highest_plasma_frequency_eV": 2.89, "resistivity_times_mean_free_path_along_best_axis_1e-16_ohm_m2": 15.5, "resistivity_times_mean_free_path_along_worst_axis_1e-16_ohm_m2": 30.3, "spin_polarisation_of_current_percent": 23}, "ground_state": {"method": "r²SCAN", "program": "dft", "energy_above_hull_meV_per_atom": 5, "magnetic_order": "ferrimagnetic", "kind_of_order_is_decided_in_this_method": false}, "notes_on_the_results": {"notes": ["The plasma frequency is 2.89 eV in the ab plane and 2.02 along c, with a root mean square of 2.64.", "The resistivity times λ is 15.5 × 10⁻¹⁶ Ω m² in the ab plane and 30.3 along c, with a harmonic mean of 18.5.", "The mean plasma frequency is 2.07 eV for the majority spin and 1.63 eV for the minority spin, which add in squares. In these sums the two spins have 0.24 and 0.35 states per eV and atom, with root-mean-square velocities of 2.86 and 1.86 × 10⁵ m/s. With one relaxation time, the current's spin polarisation is 23%, in favour of the majority spin.", "The remaining notes are on the crystal's structure and ground state.", "The magnetic order is undecided, since the lowest states are too close to rank with confidence. DFT often gives a metal weak moments that the real one lacks, so this one's may not be real."]}, "run_times": {"this_property": ["r²SCAN single point with band energies, 5 runs (13 atoms, 675 k-points, spin-polarised): from 33 s (bands at 63 k-points) to 94 s (bands at 320 k-points) on 16 vCPUs (AMD EPYC), summing to 5.4 min.", "BoltzTraP2, band interpolation and Boltzmann transport, 3 runs (13 atoms): from 6 s (24 bands, 63 irreducible k-points) to 9 s (24 bands, 335 irreducible k-points) on 4 vCPUs (AMD EPYC), summing to 22 s.", "Together these used 88 vCPU-minutes."]}}